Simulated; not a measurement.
{"formula": "Zr3Ti2Ir3", "space_group": "P6_3/mcm", "property": "orbital make-up of the electronic states", "method": {"name": "r²SCAN, with Löwdin's projections of the states", "program": "our DFT code", "known_error": "In our tests on 61 crystals, our DFT code and VASP agreed within 0.05 eV on a centre and 1 point on a share nine times in ten, but another choice of orbitals often changes a share by 10 to 60% of itself, and typically moves a centre by 0.1 eV, or by 0.3 for an early metal's d and 0.7 for a metal's p."}, "notes": ["Our DFT code projects the states on free atoms' orbitals, made orthogonal by Löwdin's method, and our own script averages over energy, so counts and shares are approximate.", "A shell's centre is the mean energy of the middle 80% of its filled states, over all its element's atoms, and its marks are the means around their 10% and 90% points. Its count includes its share of the bonds, so a formally empty shell has one too.", "Energies are from the Fermi level, and states are counted down to −12 eV, or −17 for Zr 4d and Ti 3d. A shell may have gaps between its marks, so its centre is a mean and needn't be a level. Weight in a distant band can pull a mark far out, and the centre too.", "Densities of states are of both spins, and are converged to about 5%, except beside narrow peaks and in dips. Those at the Fermi level are averaged over about 0.1 eV, so beside a steep edge they take in its tail.", "The rest of the states lies in shells that aren't named, such as most elements' outer s, or in no orbital, as between the atoms. Most metals' empty p shells aren't projected on, so their neighbours' counts and shares take in part of that weight.", "These states are calculated without spin–orbit coupling, which would split Ir 5d."], "caution": "The crystal's structure or ground state is in some doubt; see the notes after the results.", "values": {"filled_shells": {"Zr 4d": {"electrons_per_atom": 3.0, "centre_eV": -2.31, "lower_mark_eV": -4.6, "upper_mark_eV": -0.3}, "Ti 3d": {"electrons_per_atom": 2.9, "centre_eV": -2.01, "lower_mark_eV": -4.5, "upper_mark_eV": -0.2}, "Ir 5d": {"electrons_per_atom": 7.9, "centre_eV": -3.31, "lower_mark_eV": -4.5, "upper_mark_eV": -1.8}}, "states_at_the_fermi_level_per_eV_per_atom": 0.82, "mean_states_per_eV_per_atom_in_ranges_from_the_fermi_level": {"−1.5 to 0 eV": 0.85, "−0.3 to 0 eV": 0.96, "0 to 0.3 eV": 0.95, "0 to 1.5 eV": 1.0}, "shares_at_the_fermi_level_percent": {"Zr 4d": 38, "Ti 3d": 31, "Ir 5d": 10, "the rest": 21}, "states_at_the_fermi_level_per_eV_per_atom_of_its_element": {"Zr 4d": 0.83, "Ti 3d": 1.04, "Ir 5d": 0.21}}, "structure": {"cell": {"a": 7.897, "c": 5.285}, "sites": [["Zr", "6g", 0.2477, 0, 0.25], ["Ti", "4d", "1/3", "2/3", 0], ["Ir", "6g", 0.5944, 0, 0.25]], "relaxed_in": "r²SCAN", "starting_structure": "a guess, made by putting other elements into another crystal's structure, and relaxing or resizing it with learned potentials"}, "ground_state": {"method": "r²SCAN", "program": "our DFT code", "energy_above_hull_meV_per_atom": 1, "magnetic_order": "antiferromagnetic", "kind_of_order_is_decided_in_this_method": false}, "notes_on_the_results": {"notes": ["Within 1.5 eV of the Fermi level the density of states, per eV and atom and averaged over about 0.1 eV, is highest (1.47) at +1.30 eV. Within 1.5 eV of the Fermi level it is lowest (0.48) at +0.60 eV.", "The remaining notes are on the crystal's structure and ground state.", "The magnetic order is undecided, since the lowest states are too close to rank with confidence. DFT often gives a metal weak moments that the real one lacks, so this one's may not be real."]}, "run_times": {"this_property": ["Our DFT code, r²SCAN single point with density of states (16 atoms, 175 k-points, 1,300-point k-mesh for the density of states, spin-polarised): 2.0 min on 16 vCPUs (AMD EPYC)."]}}